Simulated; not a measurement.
{"formula": "ScTa2Ru5B2", "space_group": "Cmmm", "property": "Bader charges", "method": {"name": "r²SCAN, with Bader's analysis of the density", "program": "our DFT code", "known_error": "In our tests on over 100 crystals, our DFT code's and VASP's mean charges of an element differed by 0.01 e in the median, and by about 0.3 e at most, in perchlorates, where our DFT code's match a calculation with all the electrons."}, "notes": ["Sites are numbered by element in the order of the structure's list, and are given only where an element's atoms differ by 0.05 e or more.", "A Bader charge is not an oxidation state: in a salt it's usually smaller, and in an alloy it also counts how the atoms share the space.", "Our own script averages the atoms' charges, and gives any maximum of the density on a bond between two like atoms of a non-metal or metalloid to those atoms.", "Electrons between the atoms, as in an electride, count as an atom's unless the density has a maximum there.", "The values leave out spin–orbit coupling."], "values": {"mean_charges_e": {"Sc": 1.62, "Ta": 1.39, "Ru": -0.76, "B": -0.31}, "charges_of_unlike_sites_e": {"Ta1": 1.27, "Ta2": 1.52, "Ru1": -0.51, "Ru2": -0.54, "Ru3": -0.81, "Ru4": -0.82}, "mean_basin_volumes_Å3": {"Sc": 10.0, "Ta": 12.8, "Ru": 16.6, "B": 7.7}}, "structure": {"cell": {"a": 13.273, "b": 13.261, "c": 3.051}, "sites": [["Sc", "4i", 0, 0.1747, 0], ["Ta", "4e", 0.25, 0.25, 0], ["Ta", "4g", 0.3238, 0, 0], ["Ru", "2c", 0.5, 0, 0.5], ["Ru", "2d", 0, 0, 0.5], ["Ru", "8q", 0.1077, 0.3281, 0.5], ["Ru", "8q", 0.1816, 0.1031, 0.5], ["B", "4g", 0.1194, 0, 0], ["B", "4i", 0, 0.3769, 0]], "relaxed_in": "r²SCAN", "starting_structure": "a guess, made by putting other elements into another crystal's structure, and relaxing or resizing it with learned potentials"}, "ground_state": {"method": "r²SCAN", "program": "our DFT code", "energy_above_hull_meV_per_atom": 0, "magnetic_order": "none"}, "run_times": {"this_property": ["Our DFT code, r²SCAN single point with Bader charges (20 atoms, 324 k-points): 42 s on 16 vCPUs (Intel Xeon)."]}}